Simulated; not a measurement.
{"film": "amorphous InGaZnO₄ of low density (5.24 g/cm³)", "defect": "one added O", "series": "Added O atoms in amorphous InGaZnO₄ of low density (5.24 g/cm³), from site to site", "method": "Plane-wave PAW DFT in our DFT code, at the one k-point (¼, ¼, ¼) and at the film's own fixed lattice. r²SCAN found the structures, with the middle of a smooth cutoff at 330 eV in the searches and then at 540 eV. HSE06, DD-PBE0 and HISS are single points at those structures, at 510 eV. DD-PBE0 has 1/ε∞ = 0.307 of exact exchange, by the film's calculated ε∞, and HISS is a double range-separated hybrid. An even number of electrons was relaxed without spin, and then tested for a lower magnetic state in r²SCAN, but in the hybrids only at a peroxide's saddles with a narrow gap. \"HSE06, relaxed\" is no single point, but has each structure converged again in HSE06. At each charge DFT relaxed starting structures about the site. Where a first round of those gave a form of the wanted sort, with an even number of electrons, a learned potential proposed more. The lowest form of that sort was taken, which needn't be the lowest in the cell. Where hops were searched, it then settled, step by step, into any lower minimum that it reaches with its charge kept, either over less than 0.2 eV or, if that minimum is no hop away, by a way no higher than its lowest hop. The film wasn't annealed about it. At −2 the added O is an oxide ion like the rest, and is taken to be the one that is left over when all O are matched to the perfect film's sites by the least movement. At 0 two O are bonded, as a peroxide. The first starts lay within about 3.5 Å of the chosen O, and were followed wherever they relaxed to. The charge −1, which has one hole within 4.2 Å of the added O, was searched from their forms. A single hole counts as trapped if two atoms have at least 0.45 of its spin in r²SCAN, by Hirshfeld's moments. r²SCAN tends to spread a hole, and to distort the film too little about it. It may find none where a hybrid would, and the hybrids' single points may bind one too weakly. That, or a missed form, would make the correlation energy U too low. So a hole was also relaxed in HSE06 directly, with the metals pushed back from one O near the defect, and the spin set there. It began from r²SCAN's lowest minimum, or from the form with no hole, and r²SCAN's starts may include its result. In \"HSE06, relaxed\", levels and comparisons between sites take the lower of the two forms, unless that hole went over 4.2 Å away. Where it's over 0.1 eV the lower, those comparisons leave out the other methods' values that involve this charge, as a film's means always do. They leave out those values in every method where HSE06's hole didn't stay at the defect, and r²SCAN's lies over 0.2 eV above one that spread or went elsewhere. A hop moves the defect by over 1.5 Å, or changes which anions are bonded to each other. It keeps its charge all the way, and in r²SCAN has a barrier back of at least 0.15 eV. Ways on which the charge leaves for a band weren't aimed at, and don't count. An oxide ion often moves by pushing on the next, so any O within 3 Å of it may make that move. But where the spare's own place moves no more than 1.5 Å, it's called a rearrangement, and isn't ranked among the ion's hops. A peroxide's paths were searched without spin, so a lower one on which its two holes part would be missed. A hop's barrier is r²SCAN's highest saddle over the start, with no zero-point energy or correction for images. Where it has several, those within 0.1 eV of that one were tested too, and some lower ones, as where its prefactor is large. So was every saddle at which a peroxide's bond is over 1.6 Å long, or shared with a third O, as the hybrids raise those. Its rate adds the waiting time over any of them that lengthens the wait by a quarter or more in some method. An untested one may still be the slowest. A rate is along that one way, and counts no time in any minimum but the start. A hop's end may fall further. A single hop may be undone, so these aren't the activation energies of diffusion. Climbing-image nudged elastic bands (NEBs) ran towards the likeliest neighbouring minima. A saddle was sought at each hump, and any that converged was relaxed down both sides, until saddles, or NEBs with no hump, joined the two ends, or a few rounds had run. The lowest hops found are given, with each sort of end in turn. Rates are from harmonic transition-state theory with quantum modes and no thermal expansion, times Skodje and Truhlar's tunnelling factor for a parabolic barrier. A prefactor is one saddle's rate divided by exp(−barrier/kT), so it includes the zero-point energy, which the barrier leaves out. Every method's rate has r²SCAN's prefactor, in which any other mode within 15 cm⁻¹ of zero counts as 15. The modes are the whole cell's, at the lower cutoff. Structures and charges are r²SCAN's. A way that was still unjoined after a few rounds of NEBs was dropped, unless those put it under every joined hop, in which case more were run. In, Ga and Zn count as bonded to O, F or N within 2.65, 2.35 and 2.5 Å, and to Cl within 0.35 more. Two anions are bonded within 2.1 Å, or 2.3 with Cl. A metal's count of O leaves out an added O₂. Its bond to O is broken or made if it passes that length by 0.15 Å on both sides.", "film's_making": "The film is modelled by 8 cubic, periodic and stoichiometric cells of 168 atoms, with no surface and no hydrogen of their own. A learned potential cooled each from a melt, at 10 K/ps from 1,900 to 700 K, in a swollen box that it then released, which left it less dense, with wider voids. r²SCAN relaxed the cells to zero pressure, though a cube keeps a shear stress of about 1 GPa, and aged them: it put a vacancy (neutral, and +2) or a proton at each O, or a hydride beside each metal atom, relaxed, undid that and relaxed again, and kept any form that was over 0.04 eV lower with no O–O or metal–metal bond. A wider search can still find lower ones. A sputtered or ALD film isn't made so, and its structure may differ.", "known_errors": "At 14 sites of seven such defects in two compositions, r²SCAN's search was repeated with about twice the starts and paths. Two, of F and Cl in an O's place, found lower starts and hadn't ended. Of the others' 14 lowest barriers, eight stayed within 0.05 eV, and six fell, by 3 to 23%, so a lower hop is often missed. Converged again in cells four times as large, in r²SCAN at the lower cutoff, 13 barriers moved by 0.06 eV (root mean square; 4% of their mean), and one of them by about 20%. Another, which moves 26 atoms, didn't converge there. At the same structures, 94 r²SCAN barriers, none of them O₂'s, differed in VASP by 0.05 eV (root mean square; 4% of their mean), and the oxide ion's by 9%. Against the RPA at the same structures, 131 barriers of F, Cl, N₂ and the oxide ion differed by 8% in r²SCAN, 4% in HSE06, 5% in DD-PBE0 and 14% in HISS (root mean squares, over their mean of 1.3 eV). But 31 of a peroxide were on average 5% under the RPA's in r²SCAN, and 28% over it in HSE06, 33% in DD-PBE0 and 55% in HISS. These defects' prefactors weren't tested, and nor was the harmonic approximation.", "lab_check": "We know of no measured barrier or rate that is surely this defect's, so these values are unchecked.", "cell": {"atoms": "In24 Ga24 Zn24 O96", "side_Å": 13.19, "film's_density_g/cm³": 5.24}, "site": "cell 5, site 151, an O that was chosen at random, apart from its cell's others", "charges": [{"charge": "−2", "start": {"it_is": "an oxide ion", "its_anions": [{"atom": "O", "its_metals_(and_how_many_O_each_has)": "Ga at 1.84 Å (4 O), Zn at 1.90 Å (4 O), In at 2.15 Å (5 O)", "Bader_charge_e": -1.3}]}, "other_charges'_lowest_forms,_with_electrons_at_the_conduction_edge": {"0": {"away_Å": 6.8, "over_this_start,_with_that_move_but_no_barrier_eV": {"r²SCAN": 2.03, "HSE06": 2.31, "DD-PBE0": 3.32, "HISS": 3.0, "HSE06, relaxed": 2.4}}, "−1": {"away_Å": 0.3, "over_this_start,_with_that_move_but_no_barrier_eV": {"r²SCAN": 1.6, "HSE06": 1.98, "DD-PBE0": 2.49, "HISS": 2.31, "HSE06, relaxed": 2.01}}}, "search": "43 relaxations at neighbouring places, 22 NEBs and 18 saddles, some of which may be the same", "hops": [{"hop": "the spare oxide ion moves on", "the_spare's_place_moves,_whichever_O_takes_it,_by_Å": 5.27, "saddles_on_the_way": 1, "film's_change": {"furthest_move": "O by 2.08 Å", "move_over_0.5_Å": "4 O, 1 In and 1 Ga", "bonds_broken": "2 In–O and 2 Zn–O", "bonds_made": "3 In–O, 2 Ga–O and 2 Zn–O"}, "saddle": {"its_unstable_mode_moves_most": "O", "moving_O's_metals": "Ga at 1.81 Å (4 O), Zn at 2.09 Å (5 O), In at 2.12 Å (6 O)", "atoms_within_3.5_Å_of_the_moving_O_xyz": "O 0.00 0.00 0.00; Ga -1.05 0.78 1.25; Zn -1.66 -0.60 -1.12; In 1.21 -1.67 -0.52; O 0.12 -1.04 -2.20; O -2.59 -0.04 0.65; In 0.93 0.94 -2.33; O 1.82 -0.12 2.08; O 2.67 0.05 -0.85; O -1.04 2.58 0.81; Ga 2.74 0.87 0.87; O -0.87 2.23 -2.13; O -0.73 0.63 3.06; O 2.10 2.58 0.84; O 1.50 -2.91 1.19", "imaginary_wavenumber_cm⁻¹": 92}, "end": {"it_is": "an oxide ion", "its_anions": [{"atom": "O", "its_metals_(and_how_many_O_each_has)": "Ga at 1.83 Å (5 O), Ga at 1.83 Å (4 O), In at 2.15 Å (6 O)", "Bader_charge_e": -1.34}]}, "end_over_the_start_eV": {"r²SCAN": 0.55, "HSE06": 0.54, "DD-PBE0": 0.53, "HISS": 0.53, "HSE06, relaxed": 0.58}, "barrier_eV": {"r²SCAN": 1.22, "HSE06": 1.3, "DD-PBE0": 1.33, "HISS": 1.41, "HSE06, relaxed": 1.32}, "barrier's_range_across_methods": {"eV": 0.19, "percent_of_their_mean": 15}, "zero-point_change_eV": -0.02, "rates": {"100 °C": {"prefactor_THz": 1.9, "log10_of_the_rate_per_second": {"r²SCAN": -4.2, "HSE06": -5.3, "DD-PBE0": -5.7, "HISS": -6.8, "HSE06, relaxed": -5.6}, "range_in_decades": 2.6}, "250 °C": {"prefactor_THz": 1.8, "log10_of_the_rate_per_second": {"r²SCAN": 0.5, "HSE06": -0.3, "DD-PBE0": -0.6, "HISS": -1.4, "HSE06, relaxed": -0.5}, "range_in_decades": 1.9}, "400 °C": {"prefactor_THz": 1.7, "log10_of_the_rate_per_second": {"r²SCAN": 3.1, "HSE06": 2.5, "DD-PBE0": 2.2, "HISS": 1.7, "HSE06, relaxed": 2.3}, "range_in_decades": 1.5}}}, {"hop": "the spare oxide ion moves on", "the_spare's_place_moves,_whichever_O_takes_it,_by_Å": 1.96, "saddles_on_the_way": 3, "film's_change": {"furthest_move": "O by 1.96 Å", "move_over_0.5_Å": "7 O, 2 Ga, 1 Zn and 5 In", "bonds_broken": "7 In–O, 1 Ga–O and 4 Zn–O", "bonds_made": "3 In–O, 3 Ga–O and 3 Zn–O"}, "saddle": {"its_unstable_mode_moves_most": "O", "moving_O's_metals": "Ga at 1.83 Å (4 O), In at 2.06 Å (4 O), Zn at 2.46 Å (5 O)", "atoms_within_3.5_Å_of_the_moving_O_xyz": "O 0.00 0.00 0.00; Ga 1.58 0.05 0.92; In -0.61 1.39 -1.40; Zn 0.06 -1.80 -1.68; O -1.99 -1.50 -1.46; In -2.09 0.11 2.04; O 0.03 -3.00 -0.09; O 3.03 0.01 -0.22; O -1.27 -1.80 2.14; O 1.76 -1.21 2.25; O 1.24 1.56 -2.41; O 1.95 1.56 1.89; O -2.95 1.18 0.42; Ga 2.52 0.23 -2.00; In -2.08 -2.51 0.35; Zn 0.61 -2.71 1.87; O 1.77 -1.36 -2.56", "imaginary_wavenumber_cm⁻¹": 68}, "end": {"it_is": "an oxide ion", "its_anions": [{"atom": "O", "its_metals_(and_how_many_O_each_has)": "Ga at 1.89 Å (4 O), Ga at 1.95 Å (5 O), In at 2.08 Å (4 O)", "Bader_charge_e": -1.32}]}, "end_over_the_start_eV": {"r²SCAN": 1.25, "HSE06": 1.15, "DD-PBE0": 1.18, "HISS": 1.16, "HSE06, relaxed": 1.17}, "barrier_eV": {"r²SCAN": 1.42, "HSE06": 1.38, "DD-PBE0": 1.44, "HISS": 1.46, "HSE06, relaxed": 1.4}, "barrier's_range_across_methods": {"eV": 0.08, "percent_of_their_mean": 5}, "zero-point_change_eV": -0.05, "other_saddles_that_slow_it": [{"over_r²SCAN's_highest_eV": {"r²SCAN": -0.04, "HSE06": -0.02, "DD-PBE0": -0.03, "HISS": -0.06}, "imaginary_wavenumber_cm⁻¹": 78, "zero-point_change_eV": -0.03, "prefactor_THz": {"100 °C": 11.0, "250 °C": 11.0, "400 °C": 11.0}}], "rates": {"100 °C": {"prefactor_THz": 38.0, "log10_of_the_rate_per_second": {"r²SCAN": -5.9, "HSE06": -5.6, "DD-PBE0": -6.3, "HISS": -6.3, "HSE06, relaxed": -5.9}, "range_in_decades": 0.8}, "250 °C": {"prefactor_THz": 36.0, "log10_of_the_rate_per_second": {"r²SCAN": -0.5, "HSE06": -0.3, "DD-PBE0": -0.8, "HISS": -0.8, "HSE06, relaxed": -0.5}, "range_in_decades": 0.5}, "400 °C": {"prefactor_THz": 34.0, "log10_of_the_rate_per_second": {"r²SCAN": 2.5, "HSE06": 2.7, "DD-PBE0": 2.3, "HISS": 2.3, "HSE06, relaxed": 2.5}, "range_in_decades": 0.4}}, "notes": ["Its rates count the other saddle given too, while the barrier and the prefactor beside them are those of r²SCAN's highest alone. A height over it is from single points at both saddles, as the search left them, with spin tested only at a narrow gap. Relaxed HSE06 takes HSE06's.", "Much of the cell rearranges on the way, so its barrier and prefactor may depend strongly on the cell's size."]}], "barriers_of_the_other_hops_that_were_found,_in_r²SCAN_at_the_lower_cutoff_eV": [1.62, 1.87, 2.31, 2.43]}, {"charge": "0", "start": {"it_is": "a peroxide ion", "bonds": ["O–O at 1.477 Å"], "its_anions": [{"atom": "O", "its_metals_(and_how_many_O_each_has)": "Ga at 1.99 Å (5 O), In at 2.21 Å (6 O)", "Bader_charge_e": -0.72}, {"atom": "O", "its_metals_(and_how_many_O_each_has)": "Zn at 2.07 Å (4 O), In at 2.25 Å (6 O), Zn at 2.29 Å (5 O)", "Bader_charge_e": -0.74}]}, "other_charges'_lowest_forms,_with_electrons_at_the_conduction_edge": {"−1": {"away_Å": 6.8, "over_this_start,_with_that_move_but_no_barrier_eV": {"r²SCAN": -0.43, "HSE06": -0.33, "DD-PBE0": -0.82, "HISS": -0.69, "HSE06, relaxed": -0.39}}, "−2": {"away_Å": 6.8, "over_this_start,_with_that_move_but_no_barrier_eV": {"r²SCAN": -2.03, "HSE06": -2.31, "DD-PBE0": -3.32, "HISS": -3.0, "HSE06, relaxed": -2.4}}}, "search": "36 relaxations at neighbouring places, 16 NEBs and 20 saddles, some of which may be the same", "hops": [{"hop": "the O–O bond passes to another pair of O", "saddles_on_the_way": 2, "film's_change": {"furthest_move": "O by 2.23 Å", "move_over_0.5_Å": "3 O", "bonds_broken": "2 In–O, 1 Ga–O and 1 Zn–O", "bonds_made": "1 In–O"}, "saddle": {"its_unstable_mode_moves_most": "O", "bonds": ["O–O at 1.852 Å", "O–O at 1.987 Å"], "its_anions": [{"atom": "O", "its_metals_(and_how_many_O_each_has)": "In at 2.10 Å (5 O), Ga at 2.13 Å (5 O), In at 2.16 Å (5 O)", "Bader_charge_e": -1.01}, {"atom": "O", "its_metals_(and_how_many_O_each_has)": "Ga at 1.92 Å (5 O), In at 2.17 Å (6 O)", "Bader_charge_e": -0.71}, {"atom": "O", "its_metals_(and_how_many_O_each_has)": "Zn at 1.96 Å (4 O), In at 2.19 Å (6 O), In at 2.21 Å (6 O)", "Bader_charge_e": -1.06}], "moving_O's_metals": "Ga at 1.92 Å (5 O), In at 2.17 Å (6 O)", "atoms_within_3.5_Å_of_the_moving_O_xyz": "O 0.00 0.00 0.00; O 1.43 -1.16 0.16; Ga -0.53 -1.81 -0.34; O -1.37 1.42 -0.27; In 0.74 2.01 -0.37; Zn -1.33 -0.34 2.18; O -2.00 -1.71 0.95; O 0.84 2.21 1.75; O -1.10 -1.89 -2.07; O 0.34 -0.60 3.00; O 2.57 1.37 -1.30; In 2.75 -0.77 -1.43; In 1.75 -1.90 2.16; O 0.06 -3.37 0.48; In -1.71 1.72 -2.43; Zn -2.92 1.59 0.92; O 0.16 2.59 -2.33", "imaginary_wavenumber_cm⁻¹": 295}, "end": {"it_is": "a peroxide ion", "bonds": ["O–O at 1.479 Å"], "its_anions": [{"atom": "O", "its_metals_(and_how_many_O_each_has)": "Ga at 1.89 Å (4 O), In at 2.28 Å (6 O)", "Bader_charge_e": -0.73}, {"atom": "O", "its_metals_(and_how_many_O_each_has)": "In at 2.12 Å (5 O), In at 2.17 Å (5 O)", "Bader_charge_e": -0.7}]}, "end_over_the_start_eV": {"r²SCAN": 0.27, "HSE06": 0.18, "DD-PBE0": 0.16, "HISS": 0.08, "HSE06, relaxed": 0.16}, "barrier_eV": {"r²SCAN": 1.09, "HSE06": 1.36, "DD-PBE0": 1.46, "HISS": 1.58, "HSE06, relaxed": 1.35}, "barrier's_range_across_methods": {"eV": 0.49, "percent_of_their_mean": 36}, "zero-point_change_eV": -0.01, "rates": {"100 °C": {"prefactor_THz": 23.0, "log10_of_the_rate_per_second": {"r²SCAN": -1.3, "HSE06": -5.1, "DD-PBE0": -6.3, "HISS": -7.9, "HSE06, relaxed": -4.9}, "range_in_decades": 6.6}, "250 °C": {"prefactor_THz": 24.0, "log10_of_the_rate_per_second": {"r²SCAN": 2.9, "HSE06": 0.2, "DD-PBE0": -0.7, "HISS": -1.8, "HSE06, relaxed": 0.4}, "range_in_decades": 4.7}, "400 °C": {"prefactor_THz": 24.0, "log10_of_the_rate_per_second": {"r²SCAN": 5.2, "HSE06": 3.2, "DD-PBE0": 2.5, "HISS": 1.6, "HSE06, relaxed": 3.3}, "range_in_decades": 3.7}}}], "barriers_of_the_other_hops_that_were_found,_in_r²SCAN_at_the_lower_cutoff_eV": [1.34, 1.39, 1.47, 1.54, 1.63, 1.76, 1.79, 1.89], "notes": ["In r²SCAN, HSE06, DD-PBE0, HISS and relaxed HSE06, another charge's lowest form lies under the top of every hop that was found, so it may sooner change its charge in a film that has free electrons. Doing so in place may take more."]}], "note_on_the_runs": "A run of rough relaxations has up to four, with the time of all and the steps of the longest.", "run_times": ["rough r²SCAN relaxations of a search, in our DFT code, 21 runs (169 atoms): 392 to 3,750 s each on 4 vCPUs (AMD EPYC, Intel Xeon).", "rough r²SCAN bands, with their saddles and descents, in our DFT code, 38 runs (169 atoms): 291 to 8,436 s each on 4 vCPUs (AMD EPYC, Intel Xeon).", "r²SCAN saddle search and single point, in our DFT code, 3 runs (169 atoms): 253 to 399 s each on 8 vCPUs (AMD EPYC).", "single points in HSE06, DD-PBE0, HISS, with the search for lower states, in our DFT code, 6 runs (169 atoms): 42 to 77 s each on one H100.", "HSE06 saddle search and single point, in our DFT code, 3 runs (169 atoms): 35 to 38 s each on one H100.", "r²SCAN relaxation and single point, in our DFT code, 3 runs (169 atoms): 216 to 852 s each on 8 vCPUs (AMD EPYC, Intel Xeon).", "HSE06 relaxation and single point, in our DFT code, 3 runs (169 atoms): 23 to 26 s each on one H100.", "the whole cell's rough r²SCAN force constants, by finite differences, in our DFT code, 6 runs (169 atoms): 201 to 233 s each on one H100.", "single points in r²SCAN, HSE06, DD-PBE0, HISS, with the search for lower states, in our DFT code, 2 runs (169 atoms): 44 to 60 s each on one H100."]}